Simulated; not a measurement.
{"formula": "MgZn(SO4)2", "space_group": "P2_1/c", "property": "dielectric response", "method": {"name": "r²SCAN perturbation theory, at 0 K", "program": "dft", "known_error": "In our tests against measurements, in r²SCAN, electronic permittivities of main-group and closed-shell compounds were typically 4% too high (65 crystals)."}, "notes": ["The indices and the reflectance, at normal incidence, hold well below the gap and above the vibrations, and the polarisability is by Clausius and Mossotti's relation. A single permittivity is a mean over directions, and the single index and the reflectance follow from the mean electronic permittivity. The principal indices are listed lowest first, and the birefringence is their spread.", "Tensors have x along a and y in the plane of a and b, and a Born tensor is that of the atom at its site's listed position, with a row for each direction of the field. An element's sites are numbered in the structure's order.", "The listed frequencies are harmonic, at Γ and transverse, with each degenerate set given once, and a negative one is imaginary. Stability away from Γ wasn't calculated.", "The remaining notes are on the crystal's structure and ground state.", "The gap in r²SCAN is typically 20 to 30% too narrow, by our tests."], "caution": "Some of these results are doubtful; see the notes after them.", "structure": {"cell": {"a": 4.77, "b": 8.606, "c": 8.081, "beta": 124.26}, "sites": [["Mg", "2a", 0, 0, 0], ["Zn", "2d", 0.5, 0, 0.5], ["S", "4e", 0.2817, 0.1784, 0.7535], ["O", "4e", -0.0063, 0.1248, 0.7611], ["O", "4e", 0.2334, 0.1218, 0.5674], ["O", "4e", 0.2898, 0.1473, 0.2461], ["O", "4e", 0.399, 0.6276, 0.5671]], "relaxed_in": "r²SCAN", "starting_structure": "a guess, made by putting other elements into another crystal's structure, and relaxing or resizing it with learned potentials"}, "values": {"static_permittivity": null, "electronic_permittivity": 2.66, "ionic_permittivity": null, "refractive_index": 1.63, "principal_refractive_indices": [1.621, 1.635, 1.637], "birefringence": 0.015, "reflectance_below_the_gap": 0.058, "electronic_polarisability_Å3_per_formula_unit": 11.7, "static_permittivity_tensor": null, "electronic_permittivity_tensor": [[2.67, 0, -0.02], [0, 2.67, 0], [-0.02, 0, 2.63]], "born_charges_e": [{"site": "Mg", "mean": 2.31, "tensor": [[2.32, 0.02, -0.26], [-0.04, 2.33, 0.19], [0.21, -0.21, 2.3]]}, {"site": "Zn", "mean": 2.5, "tensor": [[2.49, -0.08, 0.23], [-0.2, 2.54, -0.3], [-0.26, 0.08, 2.45]]}, {"site": "S", "mean": 3.75, "tensor": [[3.84, -0.19, -0.3], [0.18, 3.86, 0.07], [0.09, 0.24, 3.55]]}, {"site": "O1", "mean": -1.58, "tensor": [[-2.32, -0.6, 0.05], [-0.67, -1.21, -0.03], [-0.05, -0.04, -1.2]]}, {"site": "O2", "mean": -1.5, "tensor": [[-1.5, 0.44, 0.7], [0.41, -1.24, -0.47], [0.59, -0.45, -1.77]]}, {"site": "O3", "mean": -1.64, "tensor": [[-0.93, -0.09, 0.07], [0.09, -2.7, 0.06], [-0.03, 0.19, -1.3]]}, {"site": "O4", "mean": -1.43, "tensor": [[-1.49, -0.34, -0.51], [-0.28, -1.14, -0.29], [-0.58, -0.32, -1.66]]}], "infrared_active_frequencies_cm-1": [-45, -26, 80, 114, 130, 148, 149, 159, 170, 187, 200, 216, 218, 233, 235, 307, 317, 336, 339, 396, 414, 476, 477, 487, 489, 591, 594, 603, 613, 682, 699, 996, 1000, 1054, 1085, 1114, 1139, 1182, 1207], "permittivity_that_each_adds": null, "other_optical_frequencies_cm-1": [113, 153, 157, 165, 190, 200, 224, 225, 241, 255, 265, 319, 440, 467, 486, 496, 587, 591, 598, 609, 672, 686, 996, 998, 1037, 1099, 1105, 1195, 1208, 1240], "highest_polar_longitudinal_frequency_cm-1": 1274}, "ground_state": {"method": "r²SCAN", "program": "dft", "energy_above_hull_meV_per_atom": 2, "magnetic_order": "none"}, "notes_on_the_results": {"notes": ["The static permittivity is too unsure to count as a result. A vibration at Γ is imaginary, at 45i cm⁻¹, so in r²SCAN the crystal would distort, unless zero-point motion or heat holds it. The ions' response holds only at a minimum. Moving the atoms along the vibration at 45i cm⁻¹ would lower the space group to P2_1. From the electrons and the real vibrations alone, the static permittivity would be 7.98 along b, and from 5.53 to 7.03 in the plane of a and c, with a mean of 6.84. That leaves out a polar vibration that came out imaginary or at zero, so a real crystal's value may be far higher for a field along that vibration's dipole.", "The lowest optical vibration's kinetic energy is 86% Zn, and the highest one's 57% O and 43% S.", "The structure's symmetry forbids piezoelectricity."]}, "run_times": {"this_property": ["r²SCAN DFPT Γ-point phonons, permittivity and Born charges with their ground state (24 atoms, 36 k-points, further k-points of its own for the field's response): 84 s on 16 vCPUs (Intel Xeon)."]}}